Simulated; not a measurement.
{"property": "how strain changes a point defect's energies", "host": "zinc-blende GaSb", "formula": "GaSb", "defect": "Si on a site of Sb", "symbol": "Si_Sb", "method": "Plane-wave PAW DFT, in a supercell of 256 sites with one k-point away from Γ, Gaussian smearing of 0.01 eV and no symmetry, at 0 K and without vibrations, dispersion or spin–orbit coupling. Each charge starts from its own lowest site, structure and spin, which a search of many sites, rebonded shapes and random moves had found in r²SCAN and HSE06, without strain and with an older build. HSE06 relaxed the atoms to 0.005 eV/Å without strain, and to 0.01 at each strain of the series. DD-r²SCAN and r²SCAN each moved the atoms again, without strain. Each method has its own lattice and elastic constants, and its cutoff's middle is 390 eV in HSE06, 450 eV in DD-r²SCAN and 450 eV in r²SCAN. DD-r²SCAN is a dielectric-dependent global hybrid on r²SCAN, whose 6.5% of exact exchange is the inverse of r²SCAN's optical permittivity. Each relaxed cell was searched for lower electronic states. A strained one starts from the unstrained structure and magnetic order, so another form may come lower under strain. Dipoles come from the stress less the perfect supercell's, averaged over the defect's own symmetry. Charged formation energies have Kumagai and Oba's correction, with r²SCAN's static permittivity and its slope in the strain. Their dipoles take the band edge's own slope, in place of the program's estimated offset.", "known_error": "Against measurements, and as a share of their mean size, HSE06 missed the volumes of 12 dopants in Si, Ge, GaAs and diamond by 20% on average, the pressure shifts of 16 levels in Si, Ge, GaAs and InP by 19%, and the traceless dipoles of 6 defects in Si and diamond by 26%, with every clear sign right. Most of those levels' shifts are largely the band's own. No other host was checked, and so no oxide or nitride.", "definitions": "Strain and stress are positive in tension. The conventional cell's a lies along x and its b in the plane of x and y, and tensors are listed as xx, yy, zz, yz, xz and xy. The elastic dipole is minus the formation energy's slope in the strain, with the atoms' chemical potentials fixed. The relaxation volume is that energy's slope in the pressure, where 1 Å³ is 6.24 meV/GPa. It's the crystal's change of volume at a fixed number of sites. An atom's listed neighbours are only its nearest, and may leave out bonds that are over about a tenth longer. A charged defect's values depend on where its electrons go, and have the Fermi level tied to the valence band's top unless they name the conduction band. Where a strain splits either edge, dipoles and slopes take its mean, while the series takes the highest valence state and the lowest conduction one. Under biaxial strain the crystal is a film on the named plane with a free face, and under uniaxial stress a bar along the named direction with free sides, both by linear elasticity.", "notes": [], "host_crystal": {"space_group": "F-43m", "a_b_c_Å": {"HSE06": [6.141, 6.141, 6.141], "DD-r²SCAN": [6.122, 6.122, 6.122], "r²SCAN": [6.132, 6.132, 6.132]}, "volume_per_atom_Å3": {"HSE06": 28.94, "DD-r²SCAN": 28.68, "r²SCAN": 28.82}, "bulk_modulus_GPa": {"HSE06": 54, "DD-r²SCAN": 55, "r²SCAN": 54}, "elastic_constants_in_HSE06_GPa": {"C11": 87, "C12": 37, "C44": 44}, "band_gap_eV": {"HSE06": 0.73, "DD-r²SCAN": 0.73, "r²SCAN": 0.42}, "gap_under_pressure_meV_per_GPa": {"HSE06": 153.1, "DD-r²SCAN": 145.1, "r²SCAN": 141.1}, "dipole_to_add_per_unit_charge_for_the_conduction_band_in_HSE06_eV": [8.2, 8.2, 8.2, 0.0, 0.0, 0.0]}, "states": [{"charge": -1, "net_spin_μB": 0, "structure_in_HSE06": {"point_group_within_0.04_Å": "-43m", "in_words": "One Si has 4 Ga at 2.43 Å, and lies on a site of Sb, which in the perfect crystal has 4 neighbours at a mean 2.66 Å.", "nearest_atoms_Å": ["Si 0.00 0.00 0.00", "Ga 1.41 -1.41 -1.41", "Ga -1.41 1.41 -1.41", "Ga -1.41 -1.41 1.41", "Ga 1.41 1.41 1.41"]}, "Bader_charges_and_volumes_in_HSE06": "Si -0.26 e and 25.9 Å³; the perfect host's Ga +0.44 e and 20.6 Å³; the perfect host's Sb -0.44 e and 37.3 Å³", "elastic_dipole_eV": {"HSE06": [-5.4, -5.4, -5.4, 0.0, 0.0, 0.0], "DD-r²SCAN": [-5.6, -5.6, -5.6, 0.0, 0.0, 0.0], "r²SCAN": [-5.7, -5.7, -5.7, 0.0, 0.0, 0.0]}, "relaxation_volume_Å3": {"HSE06": -16.1, "DD-r²SCAN": -16.4, "r²SCAN": -16.9}, "relaxation_volume_with_the_Fermi_level_at_the_conduction_band_Å3": {"HSE06": -40.6, "DD-r²SCAN": -39.7, "r²SCAN": -39.5}, "slopes_of_the_formation_energy": {"meV_per_%_of_biaxial_strain": {"(0 0 1)": {"HSE06": 62, "DD-r²SCAN": 65, "r²SCAN": 65}}, "meV_per_%_of_strain_under_uniaxial_stress": {"[1 1 0]": {"HSE06": 30, "DD-r²SCAN": 32, "r²SCAN": 32}}}}], "agreement_of_the_methods": "Each of the defect's volumes and slopes has 3 methods. Of the 4 that aren't close to zero, they agree on every sign, and their range is a median 4% of the largest size.", "series_in_HSE06": {"hydrostatic_pressure": {"volume_change_%": [-1.5, 0.0, 1.5], "pressure_GPa": [0.83, 0.0, -0.77], "band_gap_eV": [0.858, 0.734, 0.612], "charge_-1": {"change_in_formation_energy_meV": [-83, 0, 79], "mean_distance_from_Si_to_its_4_nearest_Ga_Å": [2.421, 2.434, 2.446]}}, "biaxial_strain_on_(0 0 1)": {"strain_%": [-2.0, -1.0, 0.0, 1.0, 2.0], "stress_GPa": [-2.0, -0.96, 0.0, 0.9, 1.73], "volume_change_per_unit_strain": 1.16, "band_gap_eV": [0.836, 0.788, 0.734, 0.565, 0.399], "rise_of_the_valence_top_beyond_its_mean_slope_meV": [84, 40, 0, 73, 143], "what_spin–orbit_coupling_would_add_to_that_rise_meV": [4, 1, 0, -33, -59], "charge_-1": {"change_in_formation_energy_meV": [-212, -103, 0, -12, -21], "mean_distance_from_Si_to_its_4_nearest_Ga_Å": [2.415, 2.424, 2.434, 2.443, 2.453]}}, "uniaxial_stress_along_[1 1 0]": {"strain_%": [-1.0, 0.0, 1.0], "stress_GPa": [-0.93, 0.0, 0.88], "volume_change_per_unit_strain": 0.56, "band_gap_eV": [0.717, 0.734, 0.653], "rise_of_the_valence_top_beyond_its_mean_slope_meV": [61, 0, 34], "what_spin–orbit_coupling_would_add_to_that_rise_meV": [-27, 0, -6], "charge_-1": {"change_in_formation_energy_meV": [-91, 0, -4], "mean_distance_from_Si_to_its_4_nearest_Ga_Å": [2.429, 2.434, 2.438]}}}, "run_times": ["HSE06 relaxation and search for lower states of the perfect supercell, in the DFT code (256 atoms): 101 s on one H100.", "HSE06 relaxation and search for lower states, in the DFT code (256 atoms): 110 s on one H100.", "HSE06 relaxations and searches for lower states under strain of the perfect supercell, in the DFT code, 3 runs (256 atoms): 193 to 376 s each on one H100.", "HSE06 relaxations and searches for lower states under strain, in the DFT code (256 atoms): 764 s on one H100.", "DD-r²SCAN relaxation and search for lower states of the perfect supercell, in the DFT code (256 atoms): 137 s on one H100.", "DD-r²SCAN relaxation and search for lower states, in the DFT code (256 atoms): 136 s on one H100.", "r²SCAN relaxation and search for lower states of the perfect supercell, in the DFT code (256 atoms): 336 s on 32 vCPUs (Intel Xeon).", "r²SCAN relaxation and search for lower states, in the DFT code (256 atoms): 611 s on 32 vCPUs (AMD EPYC 9755)."]}